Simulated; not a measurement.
{"property": "segregation of a dopant, solute or vacancy to a planar fault", "host": "AlAs", "host_structure": "zinc-blende", "fault": "intrinsic stacking fault on (1 1 1)", "guest": "Zn on a site of Al, at a charge of −1", "series": ["Guests on sites of Al at the intrinsic stacking fault on (1 1 1) in zinc-blende AlAs"], "definition": "A segregation energy is that of the cell with the guest at a site, less that with it at the reference, 12.7 Å from the fault's middle. A negative one means that the fault binds the guest. The cell has a uniform background of opposite charge, and no free carriers. The record is for this charge alone, which needn't be the stable one. The fault is polar: in r²SCAN an electron's potential energy steps by +0.049 eV across it, as the height rises towards the cation face. So a negative guest lies 0.049 eV higher anywhere above the fault, until free carriers screen the step. Its energies are shifted to count from the crystal on the other side, with the repeated cell's own field taken out. Every method takes r²SCAN's step, so they agree more than they otherwise would.", "method": "r²SCAN, with plane waves and PAW, in a fixed periodic cell of 192 sites, in which the faults lie 26 Å apart and the guest 13.9 Å from its images. The learned potential PET-MAD, which knows no charge, relaxed 20 starts, with the guest or its neighbours pushed off each site. r²SCAN relaxed every atom, from each ideal site, shaken and without symmetry. The plane waves faded out smoothly about a cutoff of 390 eV, with Gaussian smearing of 0.01 eV, and energies are taken to zero width. The k-mesh was 2×2×1, shifted off Γ. The DFT code's search for lower electronic states ran on each final structure, and included magnetic ones. HSE06 and PBEsol repeated the main sites as single points on r²SCAN's structures, at 300 and 300 eV. The structures were scaled by 0.999 for PBEsol, which brings the pure host to that functional's own volume. There is no spin–orbit coupling, and no vibration or temperature. Neighbours are listed out to 3.00 Å, or to 1.22 times the nearest one's distance if that is more.", "known_errors": "No segregation energy has been checked against a measurement. Wider or longer cells moved ten guests' energies by 0.003 eV (3%) on average, and at most by 0.019. A search with about three times the starts, and harder shakes, changed one of 32 cases drawn at random by over 0.01 eV: an interstitial H, by 0.08. None of those guests had a lone pair.", "segregation_energy_on_the_site_nearest_the_fault's_middle_eV": {"r2SCAN": 0.032, "HSE06": 0.027, "PBEsol": 0.035}, "agreement": "The methods agree on the sign. They span 0.008, or 26% of their mean size.", "lowest_site_near_the_fault": {"height_ang": -2.88, "segregation_energy_eV": {"r2SCAN": 0.003, "HSE06": -0.002, "PBEsol": 0.004}}, "sites": [{"height_ang": 0.41, "segregation_energy_eV": {"r2SCAN": 0.032, "HSE06": 0.027, "PBEsol": 0.035}, "r2SCAN": {"without_the_guest": {"stacking": "hexagonal", "neighbours_ang": "3 As at 2.461, 1 As at 2.467", "bader_charge_e": 2.11}, "neighbours_ang": "4 As at 2.458", "move_off_the_site_ang": 0.01, "bader_charge_e": 0.62, "gap_on_a_mesh_that_misses_the_band_edges_eV": 1.86}}, {"height_ang": -2.88, "segregation_energy_eV": {"r2SCAN": 0.003, "HSE06": -0.002, "PBEsol": 0.004}, "r2SCAN": {"without_the_guest": {"stacking": "hexagonal", "neighbours_ang": "3 As at 2.461, 1 As at 2.467", "bader_charge_e": 2.11}, "neighbours_ang": "3 As at 2.455, 1 As at 2.464", "move_off_the_site_ang": 0.0, "bader_charge_e": 0.61, "gap_on_a_mesh_that_misses_the_band_edges_eV": 1.91}}, {"height_ang": 3.7, "segregation_energy_eV": {"r2SCAN": 0.052}, "r2SCAN": {"without_the_guest": {"stacking": "cubic", "neighbours_ang": "4 As at 2.459", "bader_charge_e": 2.11}, "neighbours_ang": "4 As at 2.454", "move_off_the_site_ang": 0.01, "bader_charge_e": 0.61, "gap_on_a_mesh_that_misses_the_band_edges_eV": 1.88}}, {"height_ang": 10.25, "segregation_energy_eV": {"r2SCAN": 0.049}, "r2SCAN": {"without_the_guest": {"stacking": "cubic", "neighbours_ang": "4 As at 2.459", "bader_charge_e": 2.11}, "neighbours_ang": "4 As at 2.453", "move_off_the_site_ang": 0.0, "bader_charge_e": 0.61, "gap_on_a_mesh_that_misses_the_band_edges_eV": 1.97}}, {"height_ang": -12.72, "role": "the reference", "stands_at_eV": 0.0, "r2SCAN": {"without_the_guest": {"stacking": "cubic", "neighbours_ang": "4 As at 2.459", "bader_charge_e": 2.11}, "neighbours_ang": "4 As at 2.453", "move_off_the_site_ang": 0.0, "bader_charge_e": 0.61, "gap_on_a_mesh_that_misses_the_band_edges_eV": 2.01}}], "clean_fault_r2SCAN": {"energy_mJ_per_m2": 27.0, "expansion_along_the_normal_ang": 0.024, "volume_for_each_site_ang3": 22.91}, "perfect_crystal_r2SCAN": {"space_group": "F-43m (216)", "unstrained_cell_to_which_the_indices_refer": {"a_ang": 5.679, "b_ang": 5.679, "c_ang": 5.679, "alpha": 90.0, "beta": 90.0, "gamma": 90.0}, "bulk_modulus_at_fixed_shape_and_sites_GPa": 76, "unstrained_gap_eV": 1.81}, "structures_r2SCAN": {"about": "The atoms are those nearest the guest, in Å from it, with z along the fault's normal.", "cell_ang": [[12.047, -6.955, 0.0], [0.0, 13.91, 0.0], [0.0, 0.0, 26.253]], "at_a_height_of_0.41_ang": ["Zn 0.000 0.000 0.000", "As -2.002 -1.156 -0.836", "As 0.000 0.000 2.458", "As 0.000 2.312 -0.836", "As 2.002 -1.156 -0.836", "Al -1.982 -1.144 3.270", "Al 0.000 2.290 3.270", "Al 1.983 -1.144 3.270", "Al 1.978 3.472 -0.031", "Al 3.996 -0.023 -0.031", "Al -2.018 -3.449 -0.031", "Al 2.018 -3.449 -0.031", "Al -3.996 -0.023 -0.031", "Al -1.978 3.472 -0.031", "Al -2.011 -1.161 -3.272", "Al 0.000 2.323 -3.272", "Al 2.011 -1.161 -3.272", "As 0.000 0.000 -4.115"], "at_the_reference": ["Zn 0.000 0.000 0.000", "As 2.003 1.156 -0.815", "As 0.000 -2.313 -0.815", "As -2.003 1.156 -0.815", "As 0.000 0.000 2.456", "Al 2.017 1.165 -3.243", "Al 0.000 -2.329 -3.243", "Al -2.017 1.165 -3.243", "Al -1.981 -1.143 3.274", "Al 1.980 -1.143 3.274", "Al 0.000 2.287 3.274", "Al 2.018 3.450 -0.016", "Al 3.997 0.023 -0.016", "Al -1.979 -3.473 -0.016", "Al 1.979 -3.472 -0.016", "Al -3.997 0.023 -0.016", "Al -2.018 3.450 -0.016"]}, "run_times": ["r²SCAN relaxation of the perfect crystal, in the DFT code (2 atoms): 7 s on 8 vCPUs (AMD EPYC).", "r²SCAN relaxation of a fault, with single points of it and of the perfect crystal, in the DFT code, 2 runs (16 to 28 atoms): 43 to 103 s each on 16 vCPUs (AMD EPYC).", "a search of a guest's sites and forms on the learned potential PET-MAD (192 atoms): 63 s on 16 vCPUs (Intel Xeon).", "r²SCAN runs of the wide cell without a guest, in the DFT code, 2 runs (192 atoms): 35 to 117 s each on 16 vCPUs (AMD EPYC, Intel Xeon).", "r²SCAN relaxation and single point of a guest at one site, in the DFT code, 5 runs (192 atoms): 348 to 1,121 s each on 16 vCPUs (Intel Xeon).", "HSE06 single points on r²SCAN's structures, in the DFT code (192 atoms): 54 s on one H100.", "PBEsol search for the perfect crystal's volume, in the DFT code (2 atoms): 4 s on 8 vCPUs (AMD EPYC).", "PBEsol single points on r²SCAN's structures, in the DFT code, 3 runs (192 atoms): 177 to 241 s each on 16 vCPUs (AMD EPYC 9755, Intel Xeon 6975P-C)."]}